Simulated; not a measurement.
{"title": "S dissolved in IrAl, between its sites and at its vacancies", "series": ["Light impurities in IrAl, at Al vacancies", "Light impurities in IrAl, at Ir vacancies", "Light impurities in IrAl, between the sites", "S in intermetallic compounds, at vacancies", "S in intermetallic compounds, between the sites"], "method": "Plane-wave PAW DFT in VASP 6.6.1, in a neutral periodic cell of the ideal crystal, of fixed size, with no spin–orbit coupling. The supercells have no spin, though PBEsol tested the guest's main structures for a moment. The learned potentials PET-OMat-S 1.0 and PET-MAD-S 1.6 proposed structures and shaped the optimiser's steps, and give none of the values. r²SCAN relaxed them with quicker settings: a coarse 2×2×2 k-mesh, a smearing of 0.2 eV, a cutoff of 400 eV, and softer PAW datasets, some with fewer semicore shells. Those also gave the guest's force constants, by central differences with the host held still. Its final energies are single points at 500 eV, with the recommended or harder datasets, on a 5×5×5 mesh in the coarse mesh's density (Harris's energy), extrapolated from a smearing of 0.1 eV to none. For those each structure was given any symmetry that it had within 0.1 Å, and stretched to those datasets' lattice, which was relaxed at 800 eV. r²SCAN+rVV10, PBEsol and RPBE gave single points at those structures on the coarse mesh, stretched to each one's own lattice (for r²SCAN+rVV10 only to first order, by the pressure), and take r²SCAN's correction for the mesh and its force constants. Each relaxed its own gases and elements.", "search": "Each potential relaxed the guest from starts all over the crystal and within 2.8 Å of each vacancy, and shook the lowest forms. Forms with a neighbour of another element in the vacancy, and the guest at that neighbour's site, were also sought. r²SCAN screened the unlike low ones by single points, and relaxed the likeliest. A lower form can be missed, and the guest meets no other defect or guest. Twenty random cases were searched again, harder and from another seed but with the same potentials. They gave no lower interstitial, and one trap that was 0.04 eV lower. ", "definitions": "A solution energy is that of putting one guest atom in the crystal, in the lowest form found, and is positive where that costs energy. It's static unless it has the zero-point energies, of the guest and the gas alone. At a vacancy the guest may take the empty site or lie beside it, and the removed atom joins its own pure element (face-centred cubic Al; face-centred cubic Ir), so those energies are lower in a crystal that is poor in that element, and the sites are not for one equilibrium. A binding energy is that gained when an interstitial guest meets a vacancy that is already there. A solubility is the guests per host atom in equilibrium with 1 bar of each named gas, for an ideal gas and guests that don't meet. Above about −2 it only says how far the guest's activity must fall for the solution to be dilute, and any compound that the guest forms with the host would cap it. Values at a temperature count the guest's own harmonic vibrations and its equivalent places, but not the host's vibrations, expansion, melting or changes of phase, which can be worth a decade or two. A relaxation volume is the defect's swelling of the crystal at a fixed shape: the rise in the cell's pressure times its volume, over the bulk modulus for an even scaling of the perfect crystal. A free crystal's can differ much where the crystal is anisotropic or its atoms shift under pressure, and a small one even in sign. The strain energy is roughly what the even swelling would release, and hasn't been taken off.", "known_errors": "We found no sound measurement for this sort of guest and host, so these values are unchecked. In tests, a still finer mesh moved solution and binding energies by up to 0.07 eV (6%) in eight cases, harder datasets at 600 eV by up to 0.04 eV (1%) in six, and a self-consistent density moved five solution energies by up to 0.03 eV (1%). Seventeen metals' vacancies were within 3% of a second program's. The fine mesh's own correction can be 0.6 eV (20 to 60%), so the other methods, which borrow it, aren't wholly independent. The cell's size wasn't tested. Relaxation volumes come from the coarse mesh, and were up to 12% off for five interstitials, and probably about 20% for copper's vacancy, though one doubtful test gave 50%.", "doubts": ["Some of these results are doubtful; see the notes after them."], "host": {"name": "IrAl", "structure": "CsCl type", "space_group": "Pm-3m (221)", "r²SCAN lattice constants, Å": [2.994, 2.994, 2.994], "r²SCAN bulk modulus, under a uniform stretch with no relaxation, GPa": 253, "supercell": "108 sites, about 13 Å or more from their images", "formation energy, eV per atom": {"r²SCAN": -1.07, "r²SCAN+rVV10": -1.06, "PBEsol": -0.94, "RPBE": -0.94}, "r²SCAN mean Bader charges, e": {"Ir": -2.25, "Al": 2.25}}, "forms": {"as an interstitial": {"solution energy, eV": {"from S₂ gas": {"static": {"r²SCAN": 6.29, "r²SCAN+rVV10": 6.17, "PBEsol": 5.48, "RPBE": 5.68}, "with zero-point energies": {"r²SCAN": 6.35, "r²SCAN+rVV10": 6.23, "PBEsol": 5.54, "RPBE": 5.73}}, "from H₂S, leaving H₂": {"static": {"r²SCAN": 7.11, "r²SCAN+rVV10": 6.99, "PBEsol": 6.45, "RPBE": 6.45}, "with zero-point energies": {"r²SCAN": 7.05, "r²SCAN+rVV10": 6.93, "PBEsol": 6.39, "RPBE": 6.4}}}, "agreement": "r²SCAN, r²SCAN+rVV10, PBEsol and RPBE put the static solution energy from S₂ gas from 5.48 to 6.29 eV, a spread of 13% of r²SCAN's value.", "log₁₀ of the solubility in this form": {"under S₂": {"100 °C": {"r²SCAN": -90.0, "r²SCAN+rVV10": -88.3, "PBEsol": -79.1, "RPBE": -81.7}, "400 °C": {"r²SCAN": -51.8, "r²SCAN+rVV10": -50.9, "PBEsol": -45.8, "RPBE": -47.3}, "800 °C": {"r²SCAN": -34.1, "r²SCAN+rVV10": -33.5, "PBEsol": -30.3, "RPBE": -31.2}}, "under H₂S and H₂": {"100 °C": {"r²SCAN": -97.9, "r²SCAN+rVV10": -96.2, "PBEsol": -89.0, "RPBE": -89.0}, "400 °C": {"r²SCAN": -55.2, "r²SCAN+rVV10": -54.3, "PBEsol": -50.3, "RPBE": -50.3}, "800 °C": {"r²SCAN": -35.3, "r²SCAN+rVV10": -34.7, "PBEsol": -32.2, "RPBE": -32.2}}}, "r²SCAN's lowest form": {"form": "The guest lies 1.58 Å from the nearest site, which is one of Ir.", "guest's nearest atoms' distances, Å": {"Al": [2.07, 2.07], "Ir": [2.14, 2.37, 2.37]}, "guest's Bader charge, e": -1.15, "guest's Bader volume, Å³": 14.2, "quanta of the guest's vibrations, meV": [30, 60, 68], "relaxation volume, Å³": 25.3, "strain energy of the fixed cell, eV": 0.35, "atoms around the guest (x y z from it, Å)": "Al -0.48 0.48 -1.96; Al -0.48 0.48 1.96; Ir 1.51 -1.51 0.00; Ir -2.10 -1.08 0.00; Ir 1.08 2.10 0.00; Ir -1.96 1.96 0.00; Al -0.35 -2.60 1.44; Al 2.60 0.35 -1.44; Al 2.60 0.35 1.44; Al -0.35 -2.60 -1.44; Ir 1.16 -1.16 3.00; Ir 1.16 -1.16 -3.00"}}, "at the Al vacancy": {"lone vacancy's formation energy, eV": {"r²SCAN": 1.42, "r²SCAN+rVV10": 1.49, "PBEsol": 1.56, "RPBE": 1.27}, "solution energy, with the making of the vacancy, eV": {"from S₂ gas": {"static": {"r²SCAN": 4.41, "r²SCAN+rVV10": 4.23, "PBEsol": 3.47, "RPBE": 3.95}, "with zero-point energies": {"r²SCAN": 4.43, "r²SCAN+rVV10": 4.26, "PBEsol": 3.5, "RPBE": 3.97}}, "from H₂S, leaving H₂": {"static": {"r²SCAN": 5.22, "r²SCAN+rVV10": 5.05, "PBEsol": 4.44, "RPBE": 4.72}, "with zero-point energies": {"r²SCAN": 5.14, "r²SCAN+rVV10": 4.96, "PBEsol": 4.35, "RPBE": 4.63}}}, "binding energy, eV": {"static": {"r²SCAN": 3.3, "r²SCAN+rVV10": 3.43, "PBEsol": 3.57, "RPBE": 3.01}, "with zero-point energies": {"r²SCAN": 3.33, "r²SCAN+rVV10": 3.46, "PBEsol": 3.6, "RPBE": 3.04}}, "agreement": "r²SCAN, r²SCAN+rVV10, PBEsol and RPBE put the static binding energy from 3.01 to 3.57 eV, a spread of 17% of r²SCAN's value.", "log₁₀ of the vacancies per host atom that would trap half of the guests": {"100 °C": {"r²SCAN": -45.9, "r²SCAN+rVV10": -47.7, "PBEsol": -49.5, "RPBE": -41.9}, "400 °C": {"r²SCAN": -25.9, "r²SCAN+rVV10": -26.9, "PBEsol": -28.0, "RPBE": -23.7}, "800 °C": {"r²SCAN": -16.7, "r²SCAN+rVV10": -17.3, "PBEsol": -18.0, "RPBE": -15.3}}, "in r²SCAN": {"form": "The guest is on a site of Al, 0.59 Å from its centre.", "guest's nearest atoms' distances, Å": {"Ir": [2.31, 2.31, 2.53, 2.53, 2.86, 2.86], "Al": [2.52, 2.77]}, "guest's Bader charge, e": -0.5, "guest's Bader volume, Å³": 13.6, "quanta of the guest's vibrations, meV": [20, 34, 45], "relaxation volume, Å³": 6.0, "strain energy of the fixed cell, eV": 0.02, "atoms around the guest (x y z from it, Å)": "Ir -0.93 -1.20 -1.74; Ir -0.93 -1.20 1.74; Al -2.50 0.23 0.00; Ir -0.96 1.74 -1.56; Ir -0.96 1.74 1.56; Al 0.52 -2.72 0.00; Ir 2.04 -1.27 -1.56; Ir 2.04 -1.27 1.56; Ir 2.05 1.77 1.53; Ir 2.05 1.77 -1.53; Al 0.59 0.28 3.07; Al 0.59 0.28 -3.07; Al 0.55 3.20 0.00; Al 3.45 0.25 0.00"}}, "at the Ir vacancy": {"lone vacancy's formation energy, eV": {"r²SCAN": 0.67, "r²SCAN+rVV10": 0.73, "PBEsol": 0.66, "RPBE": 0.59}, "solution energy, with the making of the vacancy, eV": {"from S₂ gas": {"static": {"r²SCAN": 3.27, "r²SCAN+rVV10": 3.1, "PBEsol": 2.44, "RPBE": 2.94}, "with zero-point energies": {"r²SCAN": 3.29, "r²SCAN+rVV10": 3.12, "PBEsol": 2.46, "RPBE": 2.96}}, "from H₂S, leaving H₂": {"static": {"r²SCAN": 4.09, "r²SCAN+rVV10": 3.92, "PBEsol": 3.41, "RPBE": 3.71}, "with zero-point energies": {"r²SCAN": 4.0, "r²SCAN+rVV10": 3.82, "PBEsol": 3.31, "RPBE": 3.62}}}, "binding energy, eV": {"static": {"r²SCAN": 3.69, "r²SCAN+rVV10": 3.8, "PBEsol": 3.7, "RPBE": 3.33}, "with zero-point energies": {"r²SCAN": 3.73, "r²SCAN+rVV10": 3.83, "PBEsol": 3.74, "RPBE": 3.37}}, "agreement": "r²SCAN, r²SCAN+rVV10, PBEsol and RPBE put the static binding energy from 3.33 to 3.80 eV, a spread of 13% of r²SCAN's value.", "log₁₀ of the vacancies per host atom that would trap half of the guests": {"100 °C": {"r²SCAN": -50.6, "r²SCAN+rVV10": -52.1, "PBEsol": -50.8, "RPBE": -45.8}, "400 °C": {"r²SCAN": -28.3, "r²SCAN+rVV10": -29.2, "PBEsol": -28.4, "RPBE": -25.6}, "800 °C": {"r²SCAN": -18.0, "r²SCAN+rVV10": -18.5, "PBEsol": -18.1, "RPBE": -16.3}}, "in r²SCAN": {"form": "The guest is on a site of Ir, 0.69 Å from its centre.", "guest's nearest atoms' distances, Å": {"Al": [2.33, 2.33, 2.33, 2.33, 2.95, 2.95, 2.95, 2.95], "Ir": [2.41]}, "guest's Bader charge, e": -1.55, "guest's Bader volume, Å³": 17.9, "quanta of the guest's vibrations, meV": [27, 27, 35], "relaxation volume, Å³": 6.1, "strain energy of the fixed cell, eV": 0.02, "atoms around the guest (x y z from it, Å)": "Al 0.79 -1.55 1.55; Al 0.79 1.55 -1.55; Al 0.79 1.55 1.55; Al 0.79 -1.55 -1.55; Ir 2.41 0.00 0.00; Al -2.13 1.45 1.45; Al -2.13 -1.45 -1.45; Al -2.13 -1.45 1.45; Al -2.13 1.45 -1.45; Ir -0.73 0.00 3.09; Ir -0.73 -3.09 0.00; Ir -0.73 0.00 -3.09; Ir -0.73 3.09 0.00"}}}, "notes_on_the_results": {"doubts": ["In r²SCAN, vacancies of all its elements, in the crystal's own proportions, cost only -0.02 eV each. So the real crystal is probably full of them, and the ideal one may describe it poorly.", "The fixed cell holds 0.35 eV of strain with the lowest interstitial, and in a larger one its energy would probably be lower by half of that or more."]}, "run_times": ["a perfect crystal, relaxed in r²SCAN in VASP, 4 runs (1 to 2 atoms): 28 to 86 s each on 32 vCPUs (AMD EPYC, Intel Xeon).", "a perfect crystal, relaxed in PBEsol in VASP, 3 runs (1 to 2 atoms): 27 to 42 s each on 32 vCPUs (AMD EPYC).", "a perfect crystal, relaxed in RPBE in VASP, 3 runs (1 to 2 atoms): 27 to 52 s each on 32 vCPUs (AMD EPYC).", "a perfect crystal, relaxed in r²SCAN+rVV10 in VASP, 3 runs (1 to 2 atoms): 52 to 92 s each on 32 vCPUs (AMD EPYC, Intel Xeon).", "a reference gas, relaxed in r²SCAN in VASP, with its vibrations, 3 runs (2 to 3 atoms): 197 to 384 s each on 16 vCPUs (AMD EPYC).", "a reference gas, relaxed in PBEsol in VASP, with its vibrations, 3 runs (2 to 3 atoms): 159 to 232 s each on 16 vCPUs (AMD EPYC).", "a reference gas, relaxed in RPBE in VASP, with its vibrations, 3 runs (2 to 3 atoms): 90 to 222 s each on 16 vCPUs (AMD EPYC, Intel Xeon).", "a reference gas, relaxed in r²SCAN+rVV10 in VASP, with its vibrations, 3 runs (2 to 3 atoms): 550 to 1,131 s each on 16 vCPUs (AMD EPYC, Intel Xeon).", "single points in r²SCAN and r²SCAN+rVV10 in VASP, with Bader charges by critic2, and r²SCAN's levels on the fine mesh, 7 runs (107 to 109 atoms): 1,834 to 3,422 s each on 32 vCPUs (AMD EPYC, Intel Xeon).", "a PBEsol single point in VASP, on the coarse mesh, 7 runs (107 to 109 atoms): 470 to 642 s each on 16 vCPUs (AMD EPYC, Intel Xeon).", "a RPBE single point in VASP, on the coarse mesh, 7 runs (107 to 109 atoms): 338 to 796 s each on 16 vCPUs (AMD EPYC, Intel Xeon).", "a search for forms and paths with the learned potential PET-OMat-S 1.0, which only proposes structures (109 atoms): 1,100 s on 8 vCPUs (AMD EPYC).", "a search for forms and paths with the learned potential PET-MAD-S 1.6, which only proposes structures (109 atoms): 586 s on 8 vCPUs (AMD EPYC).", "the choice of the next runs, with any further paths from the learned potential PET-OMat-S 1.0, 4 runs: 2 s each on 4 vCPUs (AMD EPYC, Intel Xeon).", "a r²SCAN single point in VASP, to screen a proposed structure, 10 runs (107 to 109 atoms): 359 to 875 s each on 16 vCPUs (AMD EPYC, Intel Xeon).", "a r²SCAN relaxation in VASP, with the guest's force constants, 5 runs (108 to 109 atoms): 1,765 to 4,406 s each on 32 vCPUs (AMD EPYC).", "a r²SCAN search for a saddle in VASP, with the guest's force constants and a descent to its ends (109 atoms): 1,905 s on 32 vCPUs (Intel Xeon).", "PBEsol single points in VASP, with and without spin, 4 runs (108 to 109 atoms): 1,202 to 1,675 s each on 16 vCPUs (AMD EPYC, Intel Xeon).", "a search for single sites' forms with the learned potential PET-MAD-S 1.6, which only proposes structures, 2 runs (107 atoms): 294 to 433 s each on 4 vCPUs (AMD EPYC).", "a search for single sites' forms with the learned potential PET-OMat-S 1.0, which only proposes structures, 2 runs (107 atoms): 166 to 245 s each on 4 vCPUs (AMD EPYC).", "a r²SCAN relaxation in VASP, 2 runs (107 atoms): 640 to 984 s each on 32 vCPUs (AMD EPYC).", "a search for the guest's forms at a vacancy with the learned potential PET-OMat-S 1.0, which only proposes structures, 4 runs (108 atoms): 141 to 189 s each on 8 vCPUs (AMD EPYC).", "a search for the guest's forms at a vacancy with the learned potential PET-MAD-S 1.6, which only proposes structures, 2 runs (108 atoms): 258 to 301 s each on 8 vCPUs (AMD EPYC)."]}